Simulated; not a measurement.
{"property": "segregation of a dopant, solute or vacancy to a planar fault", "host": "Ru", "host_structure": "hcp", "fault": "top of the slip by 1/3[-1 2 -1 0] on (1 0 -1 0)", "guest": "Co on a site of Ru", "series": ["Guests on sites of Ru at the top of the slip by 1/3[-1 2 -1 0] on (1 0 -1 0) in hcp Ru"], "definition": "A segregation energy is that of the cell with the guest at a site, less that with it at the reference, 10.2 Å from the fault's middle. A negative one means that the fault binds the guest. The crystal has slipped by 0.40 of the vector, where its energy is highest, so a negative one lowers the barrier to slip.", "method": "r²SCAN, with plane waves and PAW, in a fixed periodic cell of 144 sites, in which the faults lie 21 Å apart and the guest 10.1 Å from its images. The learned potential PET-MAD, which knows no charge, relaxed 15 starts, with the guest or its neighbours pushed off each site. r²SCAN relaxed every atom, from each ideal site, keeping each start's symmetry, with each atomic plane's centre held sideways. The plane waves faded out smoothly about a cutoff of 510 eV, with Gaussian smearing of 0.2 eV, and energies are taken to zero width. It was relaxed on 4×4×1 k-points, and its energy is on 6×6×2. The DFT code's search for lower electronic states ran on each final structure, on the coarser mesh, and included magnetic ones. PBEsol and RPBE repeated the main sites as single points on r²SCAN's structures, at 390 and 390 eV. The structures were scaled by 0.996 for PBEsol and 1.011 for RPBE, which brings the pure host to that functional's own volume. There is no spin–orbit coupling, and no vibration or temperature. Neighbours are listed out to 3.22 Å, or to 1.22 times the nearest one's distance if that is more.", "known_errors": "These segregation energies haven't been checked against measurements. Wider or longer cells, or denser k-meshes, moved the energies of ten substitutional solutes in nonmagnetic elemental metals by 0.005 eV (5%) on average, and at most by 0.02. Larger cells weren't tried in compounds. A search with three times the starts and no symmetry changed one of 13 cases drawn at random, none of them an interstitial, by over 0.01 eV. That was Ni in TiN, by 0.06, which can leave its site in several directions. A metal's expansion is an estimate, corrected by the finer mesh's stress and a guessed stiffness, and can differ by 0.05 Å from its relaxed structure's.", "doubts": ["Some of these results are doubtful; see the notes after them."], "segregation_energy_on_the_site_nearest_the_fault's_middle_eV": {"r2SCAN": -0.082, "PBEsol": 0.092, "RPBE": 0.022}, "agreement": "The methods disagree on the sign. They span 0.174, or 266% of their mean size.", "lowest_site_near_the_fault": {"height_ang": -1.73, "segregation_energy_eV": {"r2SCAN": -0.238, "PBEsol": -0.132, "RPBE": -0.143}}, "sites": [{"height_ang": -0.83, "segregation_energy_eV": {"r2SCAN": -0.082, "PBEsol": 0.092, "RPBE": 0.022}, "r2SCAN": {"without_the_guest": {"neighbours_ang": "1 Ru at 2.570, 4 Ru at 2.678, 2 Ru at 2.704, 2 Ru at 2.724, 2 Ru at 2.911, 2 Ru at 3.152", "bader_charge_e": 0.0}, "neighbours_ang": "1 Ru at 2.527, 2 Ru at 2.635, 1 Ru at 2.653, 2 Ru at 2.691, 1 Ru at 2.710, 1 Ru at 2.717, 1 Ru at 2.726, 2 Ru at 2.921, 2 Ru at 3.167", "move_off_the_site_ang": 0.03, "bader_charge_e": 0.27, "moment_muB": 1.87, "segregation_on_the_coarser_mesh_eV": -0.072}}, {"height_ang": -1.73, "segregation_energy_eV": {"r2SCAN": -0.238, "PBEsol": -0.132, "RPBE": -0.143}, "r2SCAN": {"without_the_guest": {"neighbours_ang": "1 Ru at 2.570, 2 Ru at 2.589, 2 Ru at 2.639, 4 Ru at 2.678, 2 Ru at 2.704", "bader_charge_e": 0.0}, "neighbours_ang": "1 Ru at 2.533, 2 Ru at 2.563, 1 Ru at 2.630, 1 Ru at 2.644, 2 Ru at 2.661, 1 Ru at 2.673, 1 Ru at 2.682, 2 Ru at 2.697", "move_off_the_site_ang": 0.01, "bader_charge_e": 0.21, "moment_muB": 1.77, "segregation_on_the_coarser_mesh_eV": -0.236}}, {"height_ang": -3.2, "segregation_energy_eV": {"r2SCAN": -0.048}, "r2SCAN": {"without_the_guest": {"neighbours_ang": "2 Ru at 2.589, 4 Ru at 2.647, 2 Ru at 2.704, 4 Ru at 2.725", "bader_charge_e": 0.01}, "neighbours_ang": "2 Ru at 2.572, 4 Ru at 2.633, 2 Ru at 2.694, 3 Ru at 2.703, 1 Ru at 2.706", "move_off_the_site_ang": 0.02, "bader_charge_e": 0.21, "moment_muB": 1.61, "segregation_on_the_coarser_mesh_eV": -0.054}}, {"height_ang": -8.68, "segregation_energy_eV": {"r2SCAN": 0.017}, "r2SCAN": {"without_the_guest": {"neighbours_ang": "6 Ru at 2.642, 2 Ru at 2.696, 4 Ru at 2.704", "bader_charge_e": 0.0}, "neighbours_ang": "6 Ru at 2.628, 2 Ru at 2.683, 4 Ru at 2.693", "move_off_the_site_ang": 0.0, "bader_charge_e": 0.19, "moment_muB": 1.57, "segregation_on_the_coarser_mesh_eV": 0.021}}, {"height_ang": 10.25, "role": "the reference", "stands_at_eV": 0.0, "r2SCAN": {"without_the_guest": {"neighbours_ang": "6 Ru at 2.642, 6 Ru at 2.705", "bader_charge_e": 0.0}, "neighbours_ang": "4 Ru at 2.624, 2 Ru at 2.630, 2 Ru at 2.689, 4 Ru at 2.695", "move_off_the_site_ang": 0.0, "bader_charge_e": 0.19, "moment_muB": 1.54}}], "relaxation_volume_at_the_reference_from_the_cell's_pressure_r2SCAN_ang3": -2.3, "clean_fault_r2SCAN": {"energy_mJ_per_m2": 1213, "expansion_along_the_normal_ang": 0.19, "volume_for_each_site_ang3": 13.62}, "perfect_crystal_r2SCAN": {"space_group": "P6_3/mmc (194)", "unstrained_cell_to_which_the_indices_refer": {"a_ang": 2.704, "b_ang": 2.704, "c_ang": 4.263, "alpha": 90.0, "beta": 90.0, "gamma": 120.0}, "bulk_modulus_at_fixed_shape_and_sites_GPa": 338}, "structures_r2SCAN": {"about": "The atoms are those nearest the guest, in Å from it, with z along the fault's normal.", "cell_ang": [[5.409, -8.525, 0.0], [5.409, 8.525, 0.0], [0.27, 0.0, 21.272]], "at_a_height_of_-0.83_ang": ["Co 0.000 0.000 0.000", "Ru 0.249 0.000 2.515", "Ru 1.299 2.119 -0.874", "Ru 1.299 -2.119 -0.874", "Ru 2.653 0.000 0.019", "Ru -1.362 2.147 -0.881", "Ru -1.362 -2.147 -0.881", "Ru -1.364 0.000 -2.342", "Ru -2.717 0.000 0.016", "Ru 1.325 0.000 -2.382", "Ru -1.114 2.133 1.656", "Ru -1.114 -2.133 1.656", "Ru 1.610 2.151 1.677", "Ru 1.610 -2.151 1.677", "Ru -2.460 0.000 2.567", "Ru -0.028 2.129 -3.155", "Ru -0.028 -2.129 -3.155", "Ru 2.949 0.000 2.564", "Ru -0.031 4.267 0.015", "Ru -0.031 -4.267 0.015", "Ru 0.246 2.132 4.024", "Ru 0.246 -2.132 4.024", "Ru 2.680 2.130 -3.142", "Ru 2.680 -2.130 -3.142", "Ru 4.038 -2.130 -0.877", "Ru 4.038 2.130 -0.877", "Ru 4.028 0.000 -2.344", "Ru -2.730 -2.131 -3.143", "Ru -2.730 2.131 -3.143", "Ru -3.817 -2.122 1.676"], "at_the_reference": ["Co 0.000 0.000 0.000", "Ru -1.337 -2.125 0.764", "Ru -1.337 2.125 0.764", "Ru 1.336 -2.125 0.764", "Ru 1.336 2.125 0.764", "Ru 0.000 -2.126 -1.548", "Ru 0.000 2.126 -1.548", "Ru 1.345 0.000 2.329", "Ru -1.346 0.000 2.329", "Ru 2.694 0.000 -0.002", "Ru -2.694 0.000 -0.002", "Ru -1.349 0.000 -2.334", "Ru 1.348 0.000 -2.334", "Ru 0.000 -2.128 3.118", "Ru 0.000 2.128 3.118", "Ru 2.704 -2.133 -1.565", "Ru 2.704 2.133 -1.565", "Ru -2.705 -2.133 -1.565", "Ru -2.705 2.133 -1.565", "Ru 0.000 4.260 0.000", "Ru 0.000 -4.260 0.000", "Ru 1.350 -2.130 -3.899", "Ru 1.350 2.130 -3.899", "Ru -1.351 -2.130 -3.899", "Ru -1.351 2.130 -3.899", "Ru 2.705 -2.131 3.118", "Ru 2.705 2.131 3.118", "Ru -2.706 -2.131 3.118", "Ru -2.706 2.131 3.118", "Ru 4.057 -2.130 0.773"]}, "notes_on_the_results": {"doubts": ["In PBEsol the largest moments at the main sites are 0, 0.75 and 0 μB, unlike r²SCAN's, so its energies are of another magnetic state.", "In RPBE the largest moments at the main sites are 0.34, 1.29 and 1.12 μB, unlike r²SCAN's, so its energies are of another magnetic state."]}, "run_times": ["r²SCAN relaxation of the perfect crystal, in the DFT code (2 atoms): 19 s on 8 vCPUs (AMD EPYC).", "r²SCAN single points of the perfect crystal, in the DFT code (18 atoms): 277 s on 8 vCPUs (AMD EPYC).", "r²SCAN relaxations and single points along a slip, in the DFT code (18 atoms): 1,127 s on 16 vCPUs (AMD EPYC).", "a search of a guest's sites and forms on the learned potential PET-MAD (144 atoms): 49 s on 16 vCPUs (AMD EPYC).", "r²SCAN runs of the wide cell without a guest, in the DFT code, 2 runs (144 atoms): 153 to 1,258 s each on 16 vCPUs (AMD EPYC).", "r²SCAN relaxation and single point of a guest at one site, in the DFT code, 5 runs (144 atoms): 2,003 to 3,508 s each on 32 vCPUs (AMD EPYC, Intel Xeon).", "PBEsol search for the perfect crystal's volume, in the DFT code (2 atoms): 7 s on 8 vCPUs (AMD EPYC).", "PBEsol single points on r²SCAN's structures, in the DFT code, 2 runs (144 atoms): 1,518 s each on 16 vCPUs (AMD EPYC).", "PBEsol single points on r²SCAN's structures, in the DFT code (144 atoms): 1,830 s on 32 vCPUs (AMD EPYC).", "RPBE search for the perfect crystal's volume, in the DFT code (2 atoms): 9 s on 8 vCPUs (AMD EPYC).", "RPBE single points on r²SCAN's structures, in the DFT code, 2 runs (144 atoms): 481 to 1,299 s each on 32 vCPUs (AMD EPYC).", "RPBE single points on r²SCAN's structures, in the DFT code (144 atoms): 1,349 s on 16 vCPUs (AMD EPYC)."]}